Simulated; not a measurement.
{"formula": "Sc7S", "space_group": "Cmcm", "property": "plasma frequency and Fermi velocity", "method": {"name": "r²SCAN", "program": "The DFT code and BoltzTraP2 26.3.1", "known_error": "In our tests on 28 metals, its plasma frequencies missed the measured ones by 13% in the median and were mostly too high, most of all in the magnets Fe and FeSn, at 1.7 and 2.6 times the measured."}, "notes": ["BoltzTraP2 interpolated the bands from 309 irreducible k-points. The sums over the Fermi surface are at 300 K, without spin–orbit coupling. The plasma frequency is Drude's, unscreened. All electrons are taken to have one mean free path λ, which isn't calculated. Correlations that make electrons heavier are left out.", "These are the figures of the magnetic order that is given, and can change much with that order."], "caution": "Some of these results are doubtful; see the notes after them.", "values": {"plasma_frequency_eV": 1.56, "rms_fermi_velocity_1e5_m_per_s": 1.77, "resistivity_times_mean_free_path_1e-16_ohm_m2": 39.1, "lowest_plasma_frequency_eV": 0.67, "highest_plasma_frequency_eV": 2.52, "resistivity_times_mean_free_path_along_best_axis_1e-16_ohm_m2": 15.7, "resistivity_times_mean_free_path_along_worst_axis_1e-16_ohm_m2": 158, "spin_polarisation_of_current_percent": 41}, "structure": {"cell": {"a": 3.516, "b": 11.473, "c": 17.849}, "sites": [["Sc", "4c", 0, 0.0346, 0.25], ["Sc", "8f", 0, 0.1446, 0.0153], ["Sc", "8f", 0, 0.2522, 0.6558], ["Sc", "8f", 0, 0.476, 0.1101], ["S", "4c", 0, 0.3558, 0.25]], "relaxed_in": "r²SCAN", "starting_structure": "a guess, made by putting other elements into a known structure and scaling its cell"}, "ground_state": {"method": "r²SCAN", "program": "dft", "energy_above_hull_meV_per_atom": 58, "magnetic_order": "ferromagnetic", "kind_of_order_is_decided_in_this_method": false}, "notes_on_the_results": {"notes": ["The plasma frequency is 2.52 eV along a, 0.72 along c and 0.67 along b, with a root mean square of 1.56.", "The resistivity times λ is 15.7 × 10⁻¹⁶ Ω m² along a, 147 along c and 158 along b, with a harmonic mean of 39.1.", "The mean plasma frequency is 1.31 eV for the majority spin and 0.85 eV for the minority spin, which add in squares. In these sums the two spins have 0.40 and 0.27 states per eV and atom, with root-mean-square velocities of 1.91 and 1.53 × 10⁵ m/s. With one relaxation time, the current's spin polarisation is 41%, in favour of the majority spin.", "Its free electrons move almost only along one direction. Such a metal often opens a gap by a Peierls distortion, which needs a larger cell or less symmetry than the relaxation allows.", "The remaining notes are on the crystal's structure and ground state.", "The magnetic order is undecided, since the lowest states are too close to rank with confidence. DFT often gives a metal weak moments that the real one lacks, so this one's may not be real.", "In its magnetic order, a distortion shifts atoms by up to 0.02 Å, which is averaged out in the structure that is given."]}, "run_times": {"this_property": ["r²SCAN single point with band energies, 5 runs (16 atoms, 320 k-points, spin-polarised): from 2.4 min (bands at 54 k-points) to 4.1 min (bands at 309 k-points) on 16 vCPUs (AMD EPYC), summing to 16 min.", "BoltzTraP2, band interpolation and Boltzmann transport, 3 runs (16 atoms, 28 bands): from 5 s (54 irreducible k-points) to 5 s (309 irreducible k-points) on 4 vCPUs (Intel Xeon), summing to 15 s.", "Together these used 4.4 vCPU-hours."]}}